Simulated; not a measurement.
{"series": "Clusters of 6 atoms on α-cristobalite SiO₂(101) with 4.9 F per nm²", "what_changes": "the metal", "about": "These values are gathered from the members' own records, and the series may have further members that aren't given here. A pair of members is compared in the methods that have both. The methods disagree on it if two put it in opposite orders, each by more than any stated margin, and it's otherwise too close to tell if one is within that margin. Signs are counted likewise. A percentage is null where the mean size is within the margin. Agreement between methods doesn't show that they're right.", "quantities": [{"quantity": "heaped less flat, for the whole cluster (positive if flat is lower), in eV", "methods_and_checks": ["Slab DFT in our DFT code, on the lowest flat and heaped clusters that a search with learned potentials and DFT found. Each semilocal method relaxed those, and any hybrid's or VASP's values are single points. A positive binding is a gain. One that breaks or much stretches a bond of the slab counts as reacted, and is used only where no other was found, or where most clusters react. A cluster is heaped if an atom sits on top of others, or stands over 1.2 Å above one and clearly further from the slab, so an upright one counts. Any other is called flat, and can be tilted, puckered or even three-dimensional. Either may be a saddle. This method missed our own marks against measurements. In r²SCAN+rVV10, dimers' binding on metals had a median error of 47% (0.09 eV; always guessing the measured median gives 34%), too strong in 6 of 14, with the right sign in 10 of 11 changes over 0.1 eV. Lone atoms' binding, nearly all on metals, had a median error of 26% (0.53 eV; always guessing the measured median gives 15%), too strong in 21 of 26, with the right sign in 48 of 62 changes over 0.1 eV. Whether the flat cluster of six is the lower gave the observed wetting in 50 of 59 pairs, and wrongly said 'wets' in 9 and 'does not wet' in 0, while guessing that metals alone are wetted gets 50. No nitride, silica or passivated face was among these. The search can miss a form's lowest cluster, and the slab, its mesh or a sheet's cell can be too small. A search of twice the effort from another seed, on 25 random pairs whose surface mostly stays intact, ended over 0.1 eV lower for 8 of 129 structures and as much higher for 1 (by at most 1.2 eV, or 11% of that one's binding against free atoms). It found 6 forms that the first hadn't, and missed 3. With a denser mesh (and a metal one layer thicker) or a wider sheet, the binding per atom of 12 clusters of four against free atoms moved by at most 0.09 eV (2%). Heaped less flat moved by at most 0.11 eV (10% of its mean size), but for one case whose new search missed the lowest heap, by 2.0 eV."], "members": [{"member": "Ag", "note": "Its own record lists doubts.", "r²SCAN+rVV10": 0.16, "rev-vdW-DF2": 0.2, "HSE06+D3(BJ)": 0.21}, {"member": "Al", "note": "Its flat form's atoms differ in height by 1.0 Å, so that form isn't a level layer. A reacted structure lies 1.2 eV lower in r²SCAN+rVV10. Its own record lists doubts.", "r²SCAN+rVV10": -0.97, "PBEsol": -1.01, "rev-vdW-DF2": -0.77, "HSE06+D3(BJ)": -0.8}, {"member": "Au", "note": "Its flat form's atoms differ in height by 1.3 Å, so that form isn't a level layer.", "r²SCAN+rVV10": 0.04, "rev-vdW-DF2": 0.04, "HSE06+D3(BJ)": 0.06}, {"member": "Co", "note": "Its own record lists doubts.", "r²SCAN+rVV10": -2.0, "HSE06+D3(BJ)": -1.49}, {"member": "Cu", "note": "Its own record lists doubts.", "r²SCAN+rVV10": -0.11, "PBEsol": -0.21, "rev-vdW-DF2": 0.13, "HSE06+D3(BJ)": 0.19}, {"member": "In", "note": "Its flat form's atoms differ in height by 1.2 Å, so that form isn't a level layer. Its own record lists doubts.", "r²SCAN+rVV10": -0.41, "PBEsol": -0.35, "rev-vdW-DF2": -0.27, "HSE06+D3(BJ)": -0.25}, {"member": "Ir", "note": "Its flat form's atoms differ in height by 1.4 Å, so that form isn't a level layer. Its own record lists doubts.", "r²SCAN+rVV10": -1.42, "rev-vdW-DF2": -0.87, "HSE06+D3(BJ)": -1.3}, {"member": "Mg", "note": "Its flat form's atoms differ in height by 1.3 Å, so that form isn't a level layer.", "r²SCAN+rVV10": -0.66, "PBEsol": -0.73, "rev-vdW-DF2": -0.45, "HSE06+D3(BJ)": -0.55}, {"member": "Mo", "note": "Its flat form's atoms differ in height by 0.8 Å, so that form isn't a level layer. A reacted structure lies 0.8 eV lower in r²SCAN+rVV10. Its own record lists doubts.", "r²SCAN+rVV10": -3.11, "PBEsol": -3.42, "rev-vdW-DF2": -2.95, "HSE06+D3(BJ)": -2.84}, {"member": "Nb", "note": "A reacted structure lies 1.2 eV lower in r²SCAN+rVV10. Its own record lists doubts.", "r²SCAN+rVV10": -3.12, "PBEsol": -3.27, "rev-vdW-DF2": -3.24, "HSE06+D3(BJ)": -3.19}, {"member": "Ni", "note": "Its flat form's atoms differ in height by 1.0 Å, so that form isn't a level layer. A reacted structure lies 0.5 eV lower in r²SCAN+rVV10. Its own record lists doubts.", "r²SCAN+rVV10": -1.43, "PBEsol": -1.87, "rev-vdW-DF2": -1.4, "HSE06+D3(BJ)": -0.89}, {"member": "Sb", "note": "Its flat form's atoms differ in height by 1.6 Å, so that form isn't a level layer.", "r²SCAN+rVV10": -2.0, "PBEsol": -2.0, "rev-vdW-DF2": -1.77, "HSE06+D3(BJ)": -2.11}, {"member": "Sn", "note": "Its flat form's atoms differ in height by 0.9 Å, so that form isn't a level layer. Its own record lists doubts.", "r²SCAN+rVV10": -1.55, "PBEsol": -1.66, "rev-vdW-DF2": -1.44, "HSE06+D3(BJ)": -1.49}, {"member": "Ti", "note": "Its flat form's atoms differ in height by 2.1 Å, so that form isn't a level layer. A reacted structure lies 2.0 eV lower in r²SCAN+rVV10. Its own record lists doubts.", "r²SCAN+rVV10": -2.11, "PBEsol": -2.64, "HSE06+D3(BJ)": -1.56}, {"member": "Zn", "note": "Its flat form's atoms differ in height by 1.1 Å, so that form isn't a level layer. Its own record lists doubts.", "r²SCAN+rVV10": -0.38, "PBEsol": -0.47, "rev-vdW-DF2": -0.32, "HSE06+D3(BJ)": -0.38}], "agreement": {"margin": 0.05, "all methods": {"on_each_member's_sign": {"agree": 13, "disagree": 1, "too_close_to_tell": 1}, "on_each_pair's_order": {"agree": 96, "disagree": 5, "too_close_to_tell": 4}}, "HSE06+D3(BJ) against r²SCAN+rVV10": {"on_each_member's_sign": {"agree": 13, "disagree": 1, "too_close_to_tell": 1}, "on_each_pair's_order": {"agree": 97, "disagree": 2, "too_close_to_tell": 6}, "mean_difference": 0.179, "mean_absolute_difference_as_percent_of_the_mean_size": 15.6, "mean_absolute_difference_in_changes_between_members_as_percent_of_their_mean_size": 19.7}, "rev-vdW-DF2 against r²SCAN+rVV10": {"on_each_member's_sign": {"agree": 11, "disagree": 1, "too_close_to_tell": 1}, "on_each_pair's_order": {"agree": 73, "disagree": 1, "too_close_to_tell": 4}, "mean_difference": 0.142, "mean_absolute_difference_as_percent_of_the_mean_size": 13.6, "mean_absolute_difference_in_changes_between_members_as_percent_of_their_mean_size": 13.9}, "PBEsol against r²SCAN+rVV10": {"on_each_member's_sign": {"agree": 11, "disagree": 0}, "on_each_pair's_order": {"agree": 52, "disagree": 1, "too_close_to_tell": 2}, "mean_difference": -0.162, "mean_absolute_difference_as_percent_of_the_mean_size": 12.0, "mean_absolute_difference_in_changes_between_members_as_percent_of_their_mean_size": 16.6}}}, {"quantity": "binding per atom, against lone adatoms, in eV", "methods_and_checks": ["Slab DFT in our DFT code, on the lowest flat and heaped clusters that a search with learned potentials and DFT found. Each semilocal method relaxed those, and any hybrid's or VASP's values are single points. A positive binding is a gain. One that breaks or much stretches a bond of the slab counts as reacted, and is used only where no other was found, or where most clusters react. A cluster is heaped if an atom sits on top of others, or stands over 1.2 Å above one and clearly further from the slab, so an upright one counts. Any other is called flat, and can be tilted, puckered or even three-dimensional. Either may be a saddle. This method missed our own marks against measurements. In r²SCAN+rVV10, dimers' binding on metals had a median error of 47% (0.09 eV; always guessing the measured median gives 34%), too strong in 6 of 14, with the right sign in 10 of 11 changes over 0.1 eV. Lone atoms' binding, nearly all on metals, had a median error of 26% (0.53 eV; always guessing the measured median gives 15%), too strong in 21 of 26, with the right sign in 48 of 62 changes over 0.1 eV. Whether the flat cluster of six is the lower gave the observed wetting in 50 of 59 pairs, and wrongly said 'wets' in 9 and 'does not wet' in 0, while guessing that metals alone are wetted gets 50. No nitride, silica or passivated face was among these. The search can miss a form's lowest cluster, and the slab, its mesh or a sheet's cell can be too small. A search of twice the effort from another seed, on 25 random pairs whose surface mostly stays intact, ended over 0.1 eV lower for 8 of 129 structures and as much higher for 1 (by at most 1.2 eV, or 11% of that one's binding against free atoms). It found 6 forms that the first hadn't, and missed 3. With a denser mesh (and a metal one layer thicker) or a wider sheet, the binding per atom of 12 clusters of four against free atoms moved by at most 0.09 eV (2%). Heaped less flat moved by at most 0.11 eV (10% of its mean size), but for one case whose new search missed the lowest heap, by 2.0 eV."], "members": [{"member": "Ag", "note": "Its own record lists doubts.", "r²SCAN+rVV10": 1.47, "PBEsol": 1.62, "rev-vdW-DF2": 1.38, "HSE06+D3(BJ)": 1.27}, {"member": "Al", "note": "Its flat form's atoms differ in height by 1.0 Å, so that form isn't a level layer. A reacted structure lies 1.2 eV lower in r²SCAN+rVV10. Its own record lists doubts.", "r²SCAN+rVV10": 1.91, "PBEsol": 2.07, "rev-vdW-DF2": 1.72, "HSE06+D3(BJ)": 1.7}, {"member": "Au", "note": "Its flat form's atoms differ in height by 1.3 Å, so that form isn't a level layer.", "r²SCAN+rVV10": 1.94, "PBEsol": 2.13, "rev-vdW-DF2": 1.87, "HSE06+D3(BJ)": 1.77}, {"member": "Co", "note": "Its own record lists doubts.", "r²SCAN+rVV10": 2.29, "PBEsol": 3.22, "rev-vdW-DF2": 2.73, "HSE06+D3(BJ)": 1.64}, {"member": "Cu", "note": "Its own record lists doubts.", "r²SCAN+rVV10": 1.98, "PBEsol": 2.11, "rev-vdW-DF2": 1.81, "HSE06+D3(BJ)": 1.59}, {"member": "Fe", "note": "Its own record lists doubts.", "r²SCAN+rVV10": 2.41, "PBEsol": 3.08, "rev-vdW-DF2": 2.57, "HSE06+D3(BJ)": 1.5}, {"member": "In", "note": "Its flat form's atoms differ in height by 1.2 Å, so that form isn't a level layer. Its own record lists doubts.", "r²SCAN+rVV10": 1.39, "PBEsol": 1.57, "rev-vdW-DF2": 1.31, "HSE06+D3(BJ)": 1.22}, {"member": "Ir", "note": "In r²SCAN+rVV10 the lone adatom has sunk into the surface, while 6 of the 6 atoms of the cluster that the energies use lie over 1.5 Å higher. So its bindings against lone adatoms include the cost of bringing those up, and don't say how atoms bind when they meet on top of the surface. Its flat form's atoms differ in height by 1.4 Å, so that form isn't a level layer. Its own record lists doubts.", "r²SCAN+rVV10": 3.25, "PBEsol": 3.29, "HSE06+D3(BJ)": 2.99}, {"member": "Mg", "note": "Its flat form's atoms differ in height by 1.3 Å, so that form isn't a level layer.", "r²SCAN+rVV10": 0.42, "PBEsol": 0.47, "rev-vdW-DF2": 0.22, "HSE06+D3(BJ)": 0.25}, {"member": "Mn", "note": "A reacted structure lies 0.9 eV lower in r²SCAN+rVV10. Its own record lists doubts.", "r²SCAN+rVV10": 1.33, "PBEsol": 2.02, "rev-vdW-DF2": 1.54, "HSE06+D3(BJ)": 0.65}, {"member": "Mo", "note": "Its flat form's atoms differ in height by 0.8 Å, so that form isn't a level layer. A reacted structure lies 0.8 eV lower in r²SCAN+rVV10. Its own record lists doubts.", "r²SCAN+rVV10": 2.75, "PBEsol": 4.1, "rev-vdW-DF2": 3.69, "HSE06+D3(BJ)": 2.43}, {"member": "Nb", "note": "A reacted structure lies 1.2 eV lower in r²SCAN+rVV10. Its own record lists doubts.", "r²SCAN+rVV10": 3.61, "PBEsol": 4.61, "rev-vdW-DF2": 4.31, "HSE06+D3(BJ)": 3.5}, {"member": "Ni", "note": "In r²SCAN+rVV10 the lone adatom has sunk into the surface, while 6 of the 6 atoms of the cluster that the energies use lie over 1.5 Å higher. So its bindings against lone adatoms include the cost of bringing those up, and don't say how atoms bind when they meet on top of the surface. Its flat form's atoms differ in height by 1.0 Å, so that form isn't a level layer. A reacted structure lies 0.5 eV lower in r²SCAN+rVV10. Its own record lists doubts.", "r²SCAN+rVV10": 1.74, "PBEsol": 1.44, "rev-vdW-DF2": 1.54, "HSE06+D3(BJ)": 1.74}, {"member": "Pd", "note": "Its own record lists doubts.", "r²SCAN+rVV10": 1.4, "PBEsol": 1.42, "rev-vdW-DF2": 1.48, "HSE06+D3(BJ)": 1.28}, {"member": "Re", "note": "A reacted structure lies 2.4 eV lower in r²SCAN+rVV10. Its own record lists doubts.", "r²SCAN+rVV10": 4.04, "PBEsol": 4.99, "rev-vdW-DF2": 4.36, "HSE06+D3(BJ)": 3.29}, {"member": "Rh", "note": "Its own record lists doubts.", "r²SCAN+rVV10": 2.22, "PBEsol": 2.37, "rev-vdW-DF2": 2.41, "HSE06+D3(BJ)": 1.97}, {"member": "Ru", "note": "A reacted structure lies 0.8 eV lower in r²SCAN+rVV10. Its own record lists doubts.", "r²SCAN+rVV10": 2.99, "HSE06+D3(BJ)": 2.52}, {"member": "Sb", "note": "Its flat form's atoms differ in height by 1.6 Å, so that form isn't a level layer.", "r²SCAN+rVV10": 2.14, "PBEsol": 2.57, "rev-vdW-DF2": 2.29, "HSE06+D3(BJ)": 2.15}, {"member": "Sn", "note": "Its flat form's atoms differ in height by 0.9 Å, so that form isn't a level layer. Its own record lists doubts.", "r²SCAN+rVV10": 2.46, "PBEsol": 2.76, "rev-vdW-DF2": 2.47, "HSE06+D3(BJ)": 2.4}, {"member": "Ta", "note": "A reacted structure lies 2.4 eV lower in r²SCAN+rVV10. Its own record lists doubts.", "r²SCAN+rVV10": 4.92, "PBEsol": 5.75, "rev-vdW-DF2": 5.13, "HSE06+D3(BJ)": 4.5}, {"member": "Ti", "note": "Its flat form's atoms differ in height by 2.1 Å, so that form isn't a level layer. A reacted structure lies 2.0 eV lower in r²SCAN+rVV10. Its own record lists doubts.", "r²SCAN+rVV10": 2.65, "PBEsol": 3.58, "rev-vdW-DF2": 3.17, "HSE06+D3(BJ)": 2.22}, {"member": "W", "note": "A reacted structure lies 2.5 eV lower in r²SCAN+rVV10. Its own record lists doubts.", "r²SCAN+rVV10": 4.39, "PBEsol": 5.51, "HSE06+D3(BJ)": 4.09}, {"member": "Zn", "note": "Its flat form's atoms differ in height by 1.1 Å, so that form isn't a level layer. Its own record lists doubts.", "r²SCAN+rVV10": 0.31, "PBEsol": 0.38, "rev-vdW-DF2": 0.13, "HSE06+D3(BJ)": 0.1}], "agreement": {"margin": 0.04, "all methods": {"on_each_member's_sign": {"agree": 23, "disagree": 0}, "on_each_pair's_order": {"agree": 218, "disagree": 29, "too_close_to_tell": 6}}, "HSE06+D3(BJ) against r²SCAN+rVV10": {"on_each_member's_sign": {"agree": 23, "disagree": 0}, "on_each_pair's_order": {"agree": 229, "disagree": 17, "too_close_to_tell": 7}, "mean_difference": -0.315, "mean_absolute_difference_as_percent_of_the_mean_size": 13.4, "mean_absolute_difference_in_changes_between_members_as_percent_of_their_mean_size": 20.7}, "PBEsol against r²SCAN+rVV10": {"on_each_member's_sign": {"agree": 22, "disagree": 0}, "on_each_pair's_order": {"agree": 214, "disagree": 12, "too_close_to_tell": 5}, "mean_difference": 0.456, "mean_absolute_difference_as_percent_of_the_mean_size": 20.9, "mean_absolute_difference_in_changes_between_members_as_percent_of_their_mean_size": 38.9}, "rev-vdW-DF2 against r²SCAN+rVV10": {"on_each_member's_sign": {"agree": 20, "disagree": 0}, "on_each_pair's_order": {"agree": 179, "disagree": 7, "too_close_to_tell": 4}, "mean_difference": 0.138, "mean_absolute_difference_as_percent_of_the_mean_size": 11.8, "mean_absolute_difference_in_changes_between_members_as_percent_of_their_mean_size": 29.2}}}, {"quantity": "energy per atom over the bulk metal, in eV", "methods_and_checks": ["Slab DFT in our DFT code, on the lowest flat and heaped clusters that a search with learned potentials and DFT found. Each semilocal method relaxed those, and any hybrid's or VASP's values are single points. A positive binding is a gain. One that breaks or much stretches a bond of the slab counts as reacted, and is used only where no other was found, or where most clusters react. A cluster is heaped if an atom sits on top of others, or stands over 1.2 Å above one and clearly further from the slab, so an upright one counts. Any other is called flat, and can be tilted, puckered or even three-dimensional. Either may be a saddle. This method missed our own marks against measurements. In r²SCAN+rVV10, dimers' binding on metals had a median error of 47% (0.09 eV; always guessing the measured median gives 34%), too strong in 6 of 14, with the right sign in 10 of 11 changes over 0.1 eV. Lone atoms' binding, nearly all on metals, had a median error of 26% (0.53 eV; always guessing the measured median gives 15%), too strong in 21 of 26, with the right sign in 48 of 62 changes over 0.1 eV. Whether the flat cluster of six is the lower gave the observed wetting in 50 of 59 pairs, and wrongly said 'wets' in 9 and 'does not wet' in 0, while guessing that metals alone are wetted gets 50. No nitride, silica or passivated face was among these. The search can miss a form's lowest cluster, and the slab, its mesh or a sheet's cell can be too small. A search of twice the effort from another seed, on 25 random pairs whose surface mostly stays intact, ended over 0.1 eV lower for 8 of 129 structures and as much higher for 1 (by at most 1.2 eV, or 11% of that one's binding against free atoms). It found 6 forms that the first hadn't, and missed 3. With a denser mesh (and a metal one layer thicker) or a wider sheet, the binding per atom of 12 clusters of four against free atoms moved by at most 0.09 eV (2%). Heaped less flat moved by at most 0.11 eV (10% of its mean size), but for one case whose new search missed the lowest heap, by 2.0 eV."], "members": [{"member": "Ag", "note": "Its own record lists doubts.", "r²SCAN+rVV10": 1.46, "PBEsol": 1.42, "rev-vdW-DF2": 1.23}, {"member": "Al", "note": "Its flat form's atoms differ in height by 1.0 Å, so that form isn't a level layer. A reacted structure lies 1.2 eV lower in r²SCAN+rVV10. Its own record lists doubts.", "r²SCAN+rVV10": 1.59, "PBEsol": 1.58, "rev-vdW-DF2": 1.38}, {"member": "Au", "note": "Its flat form's atoms differ in height by 1.3 Å, so that form isn't a level layer.", "r²SCAN+rVV10": 1.53, "PBEsol": 1.49, "rev-vdW-DF2": 1.31}, {"member": "Co", "note": "Its own record lists doubts.", "r²SCAN+rVV10": 2.32, "PBEsol": 2.44, "rev-vdW-DF2": 2.3}, {"member": "Cu", "note": "Its own record lists doubts.", "r²SCAN+rVV10": 1.93, "PBEsol": 1.88, "rev-vdW-DF2": 1.65}, {"member": "Fe", "note": "Its own record lists doubts.", "r²SCAN+rVV10": 2.29, "PBEsol": 2.48, "rev-vdW-DF2": 2.3}, {"member": "Ir", "note": "Its flat form's atoms differ in height by 1.4 Å, so that form isn't a level layer. Its own record lists doubts.", "r²SCAN+rVV10": 3.46, "PBEsol": 3.59, "rev-vdW-DF2": 3.35}, {"member": "Mg", "note": "Its flat form's atoms differ in height by 1.3 Å, so that form isn't a level layer.", "r²SCAN+rVV10": 1.27, "PBEsol": 1.19, "rev-vdW-DF2": 1.01}, {"member": "Mo", "note": "Its flat form's atoms differ in height by 0.8 Å, so that form isn't a level layer. A reacted structure lies 0.8 eV lower in r²SCAN+rVV10. Its own record lists doubts.", "r²SCAN+rVV10": 3.03, "PBEsol": 2.97, "rev-vdW-DF2": 2.87}, {"member": "Nb", "note": "A reacted structure lies 1.2 eV lower in r²SCAN+rVV10. Its own record lists doubts.", "r²SCAN+rVV10": 2.71, "PBEsol": 2.68, "rev-vdW-DF2": 2.58}, {"member": "Ni", "note": "Its flat form's atoms differ in height by 1.0 Å, so that form isn't a level layer. A reacted structure lies 0.5 eV lower in r²SCAN+rVV10. Its own record lists doubts.", "r²SCAN+rVV10": 2.26, "PBEsol": 2.35, "rev-vdW-DF2": 2.23}, {"member": "Pd", "note": "Its own record lists doubts.", "r²SCAN+rVV10": 2.08, "PBEsol": 2.1, "rev-vdW-DF2": 1.94}, {"member": "Re", "note": "A reacted structure lies 2.4 eV lower in r²SCAN+rVV10. Its own record lists doubts.", "r²SCAN+rVV10": 3.74, "PBEsol": 3.74, "rev-vdW-DF2": 3.57}, {"member": "Rh", "note": "Its own record lists doubts.", "r²SCAN+rVV10": 2.7, "PBEsol": 2.87, "rev-vdW-DF2": 2.71}, {"member": "Ru", "note": "A reacted structure lies 0.8 eV lower in r²SCAN+rVV10. Its own record lists doubts.", "r²SCAN+rVV10": 3.17, "PBEsol": 3.23, "rev-vdW-DF2": 3.07}, {"member": "Ta", "note": "A reacted structure lies 2.4 eV lower in r²SCAN+rVV10. Its own record lists doubts.", "r²SCAN+rVV10": 3.16, "PBEsol": 3.09, "rev-vdW-DF2": 2.94}, {"member": "Ti", "note": "Its flat form's atoms differ in height by 2.1 Å, so that form isn't a level layer. A reacted structure lies 2.0 eV lower in r²SCAN+rVV10. Its own record lists doubts.", "r²SCAN+rVV10": 1.98, "PBEsol": 2.01, "rev-vdW-DF2": 1.94}, {"member": "W", "note": "A reacted structure lies 2.5 eV lower in r²SCAN+rVV10. Its own record lists doubts.", "r²SCAN+rVV10": 3.7, "PBEsol": 3.56}, {"member": "Zn", "note": "Its flat form's atoms differ in height by 1.1 Å, so that form isn't a level layer. Its own record lists doubts.", "r²SCAN+rVV10": 1.24, "PBEsol": 1.17, "rev-vdW-DF2": 0.86}], "agreement": {"margin": 0.04, "all methods": {"on_each_member's_sign": {"agree": 19, "disagree": 0}, "on_each_pair's_order": {"agree": 163, "disagree": 0, "too_close_to_tell": 8}}, "PBEsol against r²SCAN+rVV10": {"on_each_member's_sign": {"agree": 19, "disagree": 0}, "on_each_pair's_order": {"agree": 164, "disagree": 0, "too_close_to_tell": 7}, "mean_difference": 0.0116, "mean_absolute_difference_as_percent_of_the_mean_size": 3.1, "mean_absolute_difference_in_changes_between_members_as_percent_of_their_mean_size": 11.1}, "rev-vdW-DF2 against r²SCAN+rVV10": {"on_each_member's_sign": {"agree": 18, "disagree": 0}, "on_each_pair's_order": {"agree": 147, "disagree": 0, "too_close_to_tell": 6}, "mean_difference": -0.149, "mean_absolute_difference_as_percent_of_the_mean_size": 6.5, "mean_absolute_difference_in_changes_between_members_as_percent_of_their_mean_size": 14.0}}}]}